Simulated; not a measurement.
{"formula": "ScRu3Sn2", "space_group": "P-3m1", "property": "Bader charges", "method": {"name": "r²SCAN, with Bader's analysis of the density", "program": "our DFT code", "known_error": "In our tests on over 100 crystals, our DFT code's and VASP's mean charges of an element differed by 0.01 e in the median, and by about 0.3 e at most, in perchlorates, where our DFT code's match a calculation with all the electrons."}, "notes": ["Sites are numbered by element in the order of the structure's list, and are given only where an element's atoms differ by 0.05 e or more.", "A Bader charge is not an oxidation state: in a salt it's usually smaller, and in an alloy it also counts how the atoms share the space.", "Our own script averages the atoms' charges, and gives any maximum of the density on a bond between two like atoms of a non-metal or metalloid to those atoms.", "Electrons between the atoms, as in an electride, count as an atom's unless the density has a maximum there.", "The values leave out spin–orbit coupling."], "values": {"mean_charges_e": {"Sc": 1.55, "Ru": -0.84, "Sn": 0.49}, "charges_of_unlike_sites_e": {"Ru1": -0.88, "Ru2": -0.7, "Ru3": -0.95, "Sn1": 0.34, "Sn2": 0.64, "Sn3": 0.49}, "mean_basin_volumes_Å3": {"Sc": 9.6, "Ru": 18.6, "Sn": 16.0}}, "structure": {"cell": {"a": 4.516, "c": 11.037}, "sites": [["Sc", "2d", "1/3", "2/3", 0.1666], ["Ru", "2c", 0, 0, 0.256], ["Ru", "2d", "1/3", "2/3", 0.4233], ["Ru", "2d", "1/3", "2/3", 0.9183], ["Sn", "1a", 0, 0, 0], ["Sn", "1b", 0, 0, 0.5], ["Sn", "2d", "1/3", "2/3", 0.6755]], "relaxed_in": "r²SCAN", "starting_structure": "a guess, made by putting other elements into another crystal's structure, and relaxing or resizing it with learned potentials"}, "ground_state": {"method": "r²SCAN", "program": "our DFT code", "energy_above_hull_meV_per_atom": 0, "magnetic_order": "none"}, "run_times": {"this_property": ["Our DFT code, r²SCAN single point with Bader charges (12 atoms, 605 k-points): 37 s on 4 vCPUs (AMD EPYC)."]}}